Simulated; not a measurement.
{"formula": "La5GdN6", "space_group": "P1", "property": "magnetic ordering temperature, exchange couplings and magnons", "method": {"name": "r²SCAN fit to collinear orders' energies, with a classical Monte Carlo", "program": "The DFT code and UppASD 6.0.2", "known_error": "Our tests had too few crystals with such spins to give its error."}, "notes": ["These values belong to the calculated collinear order, which may well not be the real one, and another order would have others.", "The couplings are from the energies of collinear orders, with the relaxed crystal held. 14 runs were made, in cells of up to 24 atoms. The k-meshes have 18 to 24 points.", "The model leaves out anisotropy, which can hold a collinear order against a small gain.", "The Curie–Weiss temperature is much rougher than an ordering temperature, and can have the wrong sign where couplings compete.", "A coupling's neighbours are the number of such pairs that an atom of its first site has, on average.", "With the same couplings, quantum spins S would have mean-field and Curie–Weiss temperatures (S + 1)/S times as large as these classical ones.", "The model leaves out the spins' dipolar energy, which matters where they order at a few kelvin.", "The remaining notes are on the crystal's structure and ground state.", "r²SCAN can choose the wrong magnetic order, or give one to a crystal that really has none."], "caution": "Some of these results are doubtful; see the notes after them.", "values": {"curie_temperature_K": null, "mean_field_temperature_K": null, "curie_weiss_temperature_K": -0.2, "model_keeps_the_order": false, "magnon_bandwidth_meV": null, "mean_spins_with_what_they_induce_μB": {"Gd": 7.0}, "chief_couplings": [{"pair": "Gd–Gd", "distance_Å": 6.38, "neighbours": 4, "J_meV": -0.01}, {"pair": "Gd–Gd", "distance_Å": 6.46, "neighbours": 2, "J_meV": 0.0}, {"pair": "Gd–Gd", "distance_Å": 6.51, "neighbours": 2, "J_meV": -0.01}, {"pair": "Gd–Gd", "distance_Å": 7.51, "neighbours": 2, "J_meV": -0.01}, {"pair": "Gd–Gd", "distance_Å": 8.33, "neighbours": 2, "J_meV": 0.01}, {"pair": "Gd–Gd", "distance_Å": 8.43, "neighbours": 2, "J_meV": 0.01}]}, "structure": {"cell": {"a": 6.463, "b": 6.374, "c": 6.378, "alpha": 72.17, "beta": 60.88, "gamma": 80.92}, "sites": [["La", "1a", 0, 0, 0], ["La", "1a", 0.0056, 0.4977, 0.4978], ["La", "1a", 0.3397, 0.4984, 0.8306], ["La", "1a", 0.3454, 0.0006, 0.3262], ["La", "1a", 0.6724, -0.0046, 0.6664], ["Gd", "1a", 0.6726, 0.4992, 0.1648], ["N", "1a", 0.3357, 0.2135, 0.6163], ["N", "1a", 0.3509, 0.7068, 0.118], ["N", "1a", 0.6671, 0.2253, 0.9511], ["N", "1a", 0.6674, 0.716, 0.4386], ["N", "1a", 0.9817, 0.7056, 0.8036], ["N", "1a", 0.9967, 0.2155, 0.2842]], "relaxed_in": "r²SCAN", "starting_structure": "a guess, made by putting other elements into another crystal's structure, and relaxing or resizing it with learned potentials"}, "ground_state": {"method": "r²SCAN", "program": "dft", "energy_above_hull_meV_per_atom": 16, "magnetic_order": "ferromagnetic", "kind_of_order_is_decided_in_this_method": false}, "notes_on_the_results": {"notes": ["They are fitted to E = −Σ J e·e over pairs of unit vectors, so a positive J favours parallel spins. There are 7 couplings, out to 8.4 Å, which take in those of longer bonds. They have as many terms as there are energies, so nothing tests the fit. One of the orders lies 0.07 meV per spin below the calculated order.", "All of one atom's couplings add up to: Gd −0.05 meV.", "Cooled in UppASD, the model ends in a spiral or canted state, 0.07 meV per spin below this order. In that state the Gd–Gd pairs at 6.38 Å that are parallel in this order have a mean cosine of −0.04, and the Gd–Gd pairs at 7.51 Å that are parallel in this order have a mean cosine of −0.97.", "In a classical Monte Carlo (UppASD) the cooled state orders at 0.20 K, against 0.31 K in mean field. Since that state isn't the collinear order that was calculated, neither of its temperatures is given as a value. In one direction the order has next to no stiffness, so the Monte Carlo's figure depends much on the shape of the sample that was simulated, and isn't given as a value.", "The remaining notes are on the crystal's structure and ground state.", "The crystal's structure is within 0.1 Å of space group Cm.", "The magnetic order is undecided, since the lowest states are too close to rank with confidence.", "At its size, the gap in r²SCAN is typically 20 to 40% too narrow, by our tests, and can be under half the real one."]}, "run_times": {"this_property": ["r²SCAN single point, 14 runs (24 atoms, spin-polarised): from 9 s (18 k-points) to 39 s (24 k-points) on 16 vCPUs, summing to 6.0 min.", "UppASD, classical Heisenberg Monte Carlo temperature scan with the model's ground state (1 spin and 7 couplings per cell, supercells of some thousands of spins): 35 s on 16 vCPUs (Intel Xeon).", "Together these used 1.8 vCPU-hours."]}}